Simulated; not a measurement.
{"property": "how strain changes a point defect's energies", "host": "silicon", "formula": "Si", "defect": "In on a site of Si paired with an interstitial Si", "symbol": "In_Si–Si_i", "method": "Plane-wave PAW DFT, in a supercell of 256 sites with one k-point away from Γ, Gaussian smearing of 0.01 eV and no symmetry, at 0 K and without vibrations, dispersion or spin–orbit coupling. Each charge starts from its own lowest site, structure and spin, which a search of many sites, rebonded shapes and random moves had found in r²SCAN and HSE06, without strain and with an older build. HSE06 relaxed the atoms to 0.005 eV/Å without strain, and to 0.01 at each strain of the series. DD-r²SCAN and r²SCAN each moved the atoms again, without strain. Each method has its own lattice and elastic constants, and its cutoff's middle is 390 eV in HSE06, 450 eV in DD-r²SCAN and 450 eV in r²SCAN. DD-r²SCAN is a dielectric-dependent global hybrid on r²SCAN, whose 8.5% of exact exchange is the inverse of r²SCAN's optical permittivity. G₀W₀ gives only the slope of the host's gap, on r²SCAN's orbitals and lattice and among 6×6×6 k-points, and warned that its gap or screening isn't converged. Each relaxed cell was searched for lower electronic states, with an open shell's net spin held. A strained one starts from the unstrained structure and magnetic order, so another form may come lower under strain. Dipoles come from the stress less the perfect supercell's, averaged over the defect's own symmetry. Charged formation energies have Kumagai and Oba's correction, with r²SCAN's static permittivity and its slope in the strain. Their dipoles take the band edge's own slope, in place of the program's estimated offset.", "known_error": "Against measurements, and as a share of their mean size, HSE06 missed the volumes of 12 dopants in Si, Ge, GaAs and diamond by 20% on average, the pressure shifts of 16 levels in Si, Ge, GaAs and InP by 19%, and the traceless dipoles of 6 defects in Si and diamond by 26%, with every clear sign right. Most of those levels' shifts are largely the band's own. No other host was checked, and so no oxide or nitride.", "definitions": "Strain and stress are positive in tension. The conventional cell's a lies along x and its b in the plane of x and y, and tensors are listed as xx, yy, zz, yz, xz and xy. The elastic dipole is minus the formation energy's slope in the strain, with the atoms' chemical potentials fixed. The relaxation volume is that energy's slope in the pressure, where 1 Å³ is 6.24 meV/GPa. It's the crystal's change of volume at a fixed number of sites. An atom's listed neighbours are only its nearest, and may leave out bonds that are over about a tenth longer. A charged defect's values depend on where its electrons go, and have the Fermi level tied to the valence band's top unless they name the conduction band. Where a strain splits either edge, dipoles and slopes take its mean, while the series takes the highest valence state and the lowest conduction one. Under biaxial strain the crystal is a film on the named plane with a free face, and under uniaxial stress a bar along the named direction with free sides, both by linear elasticity. Slopes are for the printed orientation under each equivalent plane or direction. The series takes at each sign the one that lowers the energy most, as if the defect could turn. Each charge is oriented and turned by itself, so the difference of two charges' printed slopes needn't be a level's.", "notes": [], "host_crystal": {"space_group": "Fd-3m", "a_b_c_Å": {"HSE06": [5.439, 5.439, 5.439], "DD-r²SCAN": [5.438, 5.438, 5.438], "r²SCAN": [5.444, 5.444, 5.444]}, "volume_per_atom_Å3": {"HSE06": 20.11, "DD-r²SCAN": 20.1, "r²SCAN": 20.17}, "bulk_modulus_GPa": {"HSE06": 98, "DD-r²SCAN": 99, "r²SCAN": 97}, "elastic_constants_in_HSE06_GPa": {"C11": 169, "C12": 63, "C44": 81}, "band_gap_eV": {"HSE06": 1.14, "DD-r²SCAN": 1.13, "r²SCAN": 0.77}, "gap_under_pressure_meV_per_GPa": {"HSE06": -17.8, "DD-r²SCAN": -17.0, "r²SCAN": -17.7, "G₀W₀": -15.4}, "dipole_to_add_per_unit_charge_for_the_conduction_band_in_HSE06_eV": [-1.7, -1.7, -1.7, 0.0, 0.0, 0.0]}, "states": [{"charge": 1, "net_spin_μB": 0, "structure_in_HSE06": {"point_group_within_0.04_Å": "3m", "in_words": "One In has 2 Si at 2.42 to 2.48 Å and 3 Si at 2.73 Å, and lies 0.52 Å from a site of Si, which in the perfect crystal has 4 neighbours at a mean 2.35 Å. One Si lies between the sites, with 1 In at 2.48 Å and 6 Si at 2.58 to 2.65 Å. The host's other largest moves are Si by 0.59 Å.", "nearest_atoms_Å": ["In -0.71 -0.71 0.71", "Si 0.71 0.71 -0.71", "Si -2.12 -2.12 2.12", "Si 1.05 1.05 1.82", "Si 1.05 -1.82 -1.05", "Si -1.82 1.05 -1.05", "Si 2.41 2.41 0.41", "Si 2.41 -0.41 -2.41", "Si -0.41 2.41 -2.41"]}, "Bader_charges_and_volumes_in_HSE06": "In +0.30 e and 23.0 Å³; Si +0.13 e and 16.1 Å³", "elastic_dipole_eV": {"HSE06": [12.8, 12.8, 12.8, -3.4, -3.4, 3.4], "DD-r²SCAN": [12.8, 12.8, 12.8, -3.3, -3.3, 3.3], "r²SCAN": [12.5, 12.5, 12.5, -3.2, -3.2, 3.2]}, "relaxation_volume_Å3": {"HSE06": 21.0, "DD-r²SCAN": 20.7, "r²SCAN": 20.8}, "relaxation_volume_with_the_Fermi_level_at_the_conduction_band_Å3": {"HSE06": 18.1, "DD-r²SCAN": 18.0, "r²SCAN": 17.9}, "slopes_of_the_formation_energy": {"meV_per_%_of_biaxial_strain": {"(0 0 1), (0 1 0), (1 0 0)": {"HSE06": -161, "DD-r²SCAN": -162, "r²SCAN": -159}}, "meV_per_%_of_strain_under_uniaxial_stress": {"[1 1 0], [1 0 -1], [0 1 -1]": {"HSE06": -111, "DD-r²SCAN": -111, "r²SCAN": -108}, "[1 -1 0], [0 1 1], [1 0 1]": {"HSE06": -40, "DD-r²SCAN": -41, "r²SCAN": -41}}}}, {"charge": 0, "net_spin_μB": 1, "structure_in_HSE06": {"point_group_within_0.04_Å": "m", "in_words": "One In has 3 Si at 2.43 to 2.58 Å and 2 Si at 2.79 Å, and lies 0.51 Å from a site of Si, which in the perfect crystal has 4 neighbours at a mean 2.35 Å. One Si lies between the sites, with 4 Si at 2.45 to 2.56 Å, 1 In at 2.51 Å and 3 Si at 2.74 to 2.93 Å. The host's other largest moves are Si by 0.54 Å. The largest moments, in μB, are 0.16 on Si.", "nearest_atoms_Å": ["In -0.61 -0.61 0.91", "Si 0.61 0.61 -0.91", "Si -2.09 -2.09 2.14", "Si 1.04 -1.80 -0.99", "Si -1.80 1.04 -0.99", "Si 2.45 -0.44 -2.35", "Si -0.44 2.45 -2.35", "Si 1.06 1.06 1.95", "Si 0.96 0.96 -3.61", "Si 2.34 2.34 0.45"]}, "Bader_charges_and_volumes_in_HSE06": "In +0.28 e and 22.9 Å³; Si +0.03 e and 16.5 Å³", "elastic_dipole_eV": {"HSE06": [12.0, 12.0, 12.8, -2.7, -2.7, 2.5], "DD-r²SCAN": [12.2, 12.2, 13.2, -2.4, -2.4, 2.3], "r²SCAN": [11.8, 11.8, 12.6, -2.4, -2.4, 2.3]}, "relaxation_volume_Å3": {"HSE06": 20.1, "DD-r²SCAN": 20.3, "r²SCAN": 19.9}, "slopes_of_the_formation_energy": {"meV_per_%_of_biaxial_strain": {"(0 0 1)": {"HSE06": -145, "DD-r²SCAN": -147, "r²SCAN": -144}, "(0 1 0), (1 0 0)": {"HSE06": -159, "DD-r²SCAN": -164, "r²SCAN": -157}}, "meV_per_%_of_strain_under_uniaxial_stress": {"[1 1 0]": {"HSE06": -95, "DD-r²SCAN": -93, "r²SCAN": -92}, "[1 -1 0]": {"HSE06": -41, "DD-r²SCAN": -44, "r²SCAN": -43}, "[1 0 -1], [0 1 -1]": {"HSE06": -103, "DD-r²SCAN": -102, "r²SCAN": -99}, "[0 1 1], [1 0 1]": {"HSE06": -46, "DD-r²SCAN": -52, "r²SCAN": -48}}}}], "levels": [{"transition": "(+1/0)", "notes": ["In r²SCAN it lies outside the gap."], "above_the_valence_band_eV": {"HSE06": 1.1, "DD-r²SCAN": 1.01, "r²SCAN": 0.78}, "growth_of_its_distance_from_the_valence_band_meV_per_GPa": {"HSE06": -6, "DD-r²SCAN": -3, "r²SCAN": -5}, "growth_of_its_distance_from_the_conduction_band_meV_per_GPa": {"HSE06": -12, "DD-r²SCAN": -14, "r²SCAN": -12}}], "agreement_of_the_methods": "Each of the defect's volumes and slopes has 3 methods. Of the 14 that aren't close to zero, they agree on every sign, and their range is a median 3% of the largest size. They agree on the order of the charges' volumes.", "series_in_HSE06": {"hydrostatic_pressure": {"volume_change_%": [-1.5, 0.0, 1.5], "pressure_GPa": [1.52, 0.0, -1.42], "band_gap_eV": [1.109, 1.136, 1.162], "charge_+1": {"change_in_formation_energy_meV": [195, 0, -190], "the_same_at_the_conduction_band_meV": [168, 0, -165], "mean_distance_from_In_to_its_2_nearest_Si_Å": [2.446, 2.451, 2.456], "mean_distance_from_Si_to_its_1_nearest_In_Å": [2.474, 2.477, 2.479]}, "charge_0": {"change_in_formation_energy_meV": [185, 0, -184], "mean_distance_from_In_to_its_3_nearest_Si_Å": [2.499, 2.504, 2.51], "mean_distance_from_Si_to_its_5_nearest_Si_Å": [2.553, 2.553, 2.554]}, "(+1/0)_above_the_valence_band_eV": [1.093, 1.103, 1.109]}, "biaxial_strain_on_(0 0 1)_unless_another_is_named": {"strain_%": [-2.0, -1.0, 0.0, 1.0, 2.0], "stress_GPa": [-3.92, -1.9, 0.0, 1.8, 3.49], "volume_change_per_unit_strain": 1.26, "band_gap_eV": [0.89, 1.015, 1.136, 0.965, 0.799], "rise_of_the_valence_top_beyond_its_mean_slope_meV": [97, 46, 0, 86, 169], "what_spin–orbit_coupling_would_add_to_that_rise_meV": [0, 0, 0, -14, -16], "charge_+1": {"change_in_formation_energy_meV": [407, 204, 0, -79, -165], "the_same_at_the_conduction_band_meV": [161, 83, 0, -250, -502], "mean_distance_from_In_to_its_2_nearest_Si_Å": [2.444, 2.447, 2.451, 2.455, 2.459], "mean_distance_from_Si_to_its_1_nearest_In_Å": [2.474, 2.475, 2.477, 2.478, 2.48]}, "charge_0": {"plane": ["(0 0 1)", "(0 0 1)", null, "(0 1 0)", "(0 1 0)"], "change_in_formation_energy_meV": [252, 135, 0, -171, -362], "mean_distance_from_In_to_its_3_nearest_Si_Å": [2.492, 2.497, 2.504, 2.507, 2.512], "mean_distance_from_Si_to_its_5_nearest_Si_Å": [2.555, 2.551, 2.553, 2.557, 2.572]}, "(+1/0)_above_the_valence_band_eV": [0.947, 1.033, 1.103, 1.01, 0.906], "notes": ["At -2%, -1%, +1% and +2%, (+1/0) lies in the conduction band, so the charge 0 isn't stable in the gap there, though the supercell holds it."]}, "uniaxial_stress_along_[1 1 0]_unless_another_is_named": {"strain_%": [-1.0, 0.0, 1.0], "stress_GPa": [-1.76, 0.0, 1.7], "volume_change_per_unit_strain": 0.59, "band_gap_eV": [1.027, 1.136, 1.048], "rise_of_the_valence_top_beyond_its_mean_slope_meV": [74, 0, 40], "what_spin–orbit_coupling_would_add_to_that_rise_meV": [-13, 0, -5], "charge_+1": {"direction": ["[1 -1 0]", null, "[1 1 0]"], "change_in_formation_energy_meV": [110, 0, -74], "the_same_at_the_conduction_band_meV": [1, 0, -162], "mean_distance_from_In_to_its_2_nearest_Si_Å": [2.449, 2.451, 2.453], "mean_distance_from_Si_to_its_1_nearest_In_Å": [2.475, 2.477, 2.477]}, "charge_0": {"direction": ["[1 -1 0]", null, "[1 0 -1]"], "change_in_formation_energy_meV": [32, 0, -109], "mean_distance_from_In_to_its_3_nearest_Si_Å": [2.503, 2.504, 2.506], "mean_distance_from_Si_to_its_5_nearest_Si_Å": [2.561, 2.553, 2.564]}, "(+1/0)_above_the_valence_band_eV": [1.024, 1.103, 1.068], "notes": ["At +1%, (+1/0) lies in the conduction band, so the charge 0 isn't stable in the gap there, though the supercell holds it."]}}, "run_times": ["HSE06 relaxation and search for lower states of the perfect supercell, in the DFT code (256 atoms): 30 s on one H200.", "HSE06 relaxation and search for lower states, in the DFT code, 2 runs (257 atoms): 39 s each on one H100.", "HSE06 relaxations and searches for lower states under strain of the perfect supercell, in the DFT code, 3 runs (256 atoms): 59 to 105 s each on one H100.", "HSE06 relaxations and searches for lower states under strain of the perfect supercell, in the DFT code, 3 runs (256 atoms): 56 to 65 s each on one H200.", "HSE06 relaxations and searches for lower states under strain, in the DFT code, 2 runs (257 atoms): 242 to 304 s each on one H100.", "DD-r²SCAN relaxation and search for lower states of the perfect supercell, in the DFT code (256 atoms): 47 s on one H200.", "DD-r²SCAN relaxation and search for lower states, in the DFT code, 2 runs (257 atoms): 57 to 76 s each on one H100.", "r²SCAN relaxation and search for lower states of the perfect supercell, in the DFT code (256 atoms): 158 s on 16 vCPUs (AMD EPYC).", "r²SCAN relaxation and search for lower states, in the DFT code, 2 runs (257 atoms): 127 to 466 s each on 16 vCPUs (AMD EPYC, Intel Xeon)."]}